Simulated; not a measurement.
{"material": "P6/mmm YSi₂(10-11) on Pnma LaFeO₃(100)", "family": "metals on semiconductors and insulators", "design": {"substrate": "LaFeO3", "film": "YSi2 P6/mmm", "fit": 1}, "method": "One abrupt interface between two stoichiometric slabs in vacuum, at 0 K, with the film strained to the substrate. Indices are on the axes of each space group's standard setting. Each crystal was relaxed beforehand in r²SCAN+rVV10 in VASP. The learned potential PET-MAD ranked its faces and endings, and with D3 chose the arrangement, and but for magnetic metals and some other magnets set the film's thinning and inner displacements and each slab's far face, which DFT holds as they are. r²SCAN+rVV10 in our DFT code (PAW, 480 eV, dipole correction) relaxed up to 6 Å on each side of the interface, and the same atoms of each slab alone, for up to three pairs of endings. The values are those of the pair with the highest work of separation less the cost of its two cuts, which is the potential's less what the bare slabs gain in DFT. Band edges are those of the unstrained bulk crystals in HSE06, plus any spin–orbit shift from r²SCAN in VASP, lined up by the atoms' potentials in each slab's middle, and followed to the interface along any field there.", "check_against_measurements": {"summary": "The barriers were compared with published measurements on 249 pairs, whatever face was measured and with a pair's two barriers related by its measured gap, and were 0.45 eV off for electrons and 0.53 for holes (root mean square), with the largest misses on wide gaps. Their differences between two substrates under one metal beat predicting none, though for electrons only narrowly without the gaps of over 5 eV, but those between two metals on one substrate didn't: they were 0.44 eV off against 0.38, though 70% of those measured at 0.2 eV or more had the right sign. The works were compared with those of 62 pairs, mostly from liquid drops on ceramics or glass and then raised by 28% (the median by which the solid metals' calculated surface energies exceed their liquids' measured surface tensions), and were 0.76 J/m² too high on average, most of all on nitrides, SiC and diamond, and their differences were worse than predicting none (1.04 against 0.54 J/m²). The dipole is unchecked. Where two metals' barriers were calculated to differ by 0.65 eV or more, the measured difference was typically a third of that, so a ranking of metals is the calculation's, and may not hold in real contacts. The 25 electron barriers that were calculated at 0.6 eV or less, with 1.5 eV or more for holes, were 0.5 eV too low on average. About a fifth of the library was added after this comparison: most of its magnets, ordered alloys and semimetals, every crystal of over 24 atoms, and those with Pr, Nd or a noble gas. Eleven electron barriers with those metals, seven of them Cr's, were then 0.77 eV off, or 0.43 without Cr on BN, which was 2.2 eV too low. Three more were stopped unfinished.", "properties": {"electron barrier": {"bar": "missed, with an error in a change of substrate of 0.63 eV, against a bar of 0.40 and 1.31 for predicting no change", "least_change_taken_as_resolved": "0.65 eV"}, "hole barrier": {"bar": "missed, with an error in a change of substrate of 0.80 eV, against a bar of 0.40 and 1.71 for predicting no change", "least_change_taken_as_resolved": "0.8 eV"}}, "failed": {"a barrier's change between two metals on one substrate": "an error of 0.44 eV, against a bar of 0.40 and 0.38 for predicting no change", "work of separation": "an error in a change of 1.04 J/m², against a bar of 0.45 and 0.54 for predicting no change"}}, "known_limit": "Against measurements of liquid metals on crystals with a gap, this method's works of separation did worse than predicting no change. They are those of ideal, clean faces, and can be many times the measured ones, above all on diamond, SiC and nitrides.", "warnings": ["HSE06 can miss a magnet's gap by over 1 eV. It makes those of iron(III)'s and chromium(III)'s oxides too wide, and those of manganese(II)'s compounds too narrow.", "Nothing tests how far the two crystals would react in time, or whether this interface could be grown. Other faces, endings or oxygen contents can give very different values."], "caution": "Some of these results are doubtful; see the notes after them.", "substrate": {"formula": "LaFeO3", "space_group": "Pnma", "lattice_lengths_A": [5.544, 7.82, 5.533], "face": "(100)", "cells_in_the_ending": 1, "outer_planes_before_relaxing": "O, O at 0.4 Å, LaFe₂O₂ at 1.5 Å, La at 1.7 Å (the cut goes through a plane of O₂, and leaves it partly filled, with O)", "on_the_relaxed_bare_face": "each element's outermost atom lies at a depth of 0.0 Å for O, 1.0 Å for Fe and 1.0 Å for La", "space_group_note": "The group is that without the spins. The cell was relaxed in a magnetic order of lower symmetry.", "hse06_gap_eV": 3.66, "r2scan_rvv10_gap_without_spin_orbit_coupling_eV": 1.7, "spin_orbit_coupling_included": false, "bare_ionisation_energy_eV": 6.64, "bare_electron_affinity_eV": 2.99}, "film": {"formula": "YSi2", "space_group": "P6/mmm", "lattice_lengths_A": [4.067, 4.067, 3.975], "face": "(10-11)", "cells_in_the_ending": 1, "outer_planes_before_relaxing": "Si, Y at 0.4 Å, Si at 0.9 Å, Si at 2.6 Å", "on_the_relaxed_bare_face": "each element's outermost atom lies at a depth of 0.0 Å for Si and 0.7 Å for Y", "note": "The lattice lengths are the unstrained crystal's, and the bare levels the strained film's.", "bare_work_function_eV": 4.15}, "fit": "4 cells of YSi₂(10-11) on 2 of LaFeO₃(100), with [11-2-3] along [001], in 86.5 Å² and 200 atoms; the film is strained by +3.0% and −2.7% in the plane and −0.2% along its normal", "values": {"electron_barrier_eV": 1.06, "hole_barrier_eV": 2.6, "work_of_separation_J_per_m2": 1.57, "shortest_distance_across_A": 1.71, "interface_dipole_eV": 0.11}, "standard_errors": {}, "definitions": {"electron_barrier_eV": "The substrate's conduction edge less the Fermi level.", "hole_barrier_eV": "The Fermi level less the substrate's valence edge.", "work_of_separation_J_per_m2": "The energy to part the interface into two relaxed slabs, with the film still strained.", "shortest_distance_across_A": "The shortest distance between an atom of the substrate and one of the film.", "interface_dipole_eV": "How far joining raises the film's levels against the substrate's, from where a common vacuum level puts them."}, "search": ["the learned potential PET-MAD, with D3's dispersion, relaxed 48 placings of 2 pairs of endings, and has a work of separation of 1.62 J/m² for this one", "LaFeO₃ ends, before relaxing and in one cell of its face, in O, O at 0.4 Å, LaFe₂O₂ at 1.5 Å, La at 1.7 Å (the cut goes through a plane of O₂, and leaves it partly filled, with O)", "YSi₂ ends, before relaxing and in one cell of its face, in Si, Y at 0.4 Å, Si at 0.9 Å, Si at 2.6 Å", "the potential has no spin, and was given Ga in place of Fe"], "other_endings": ["in the same DFT with LaFeO₃ ending in O₂, LaFe₂O₂ at 1.2 Å, La at 1.4 Å, O₂ at 2.4 Å, which ranks 0.07 J/m² behind: electron barrier 1.18 eV, hole barrier 2.47 eV, dipole +0.09 eV and work of separation 1.50 J/m², with a bare ionisation energy of 6.54 eV for LaFeO₃ and Si–O nearest across (its joined cell's furthest atom, of O, moved 2.04 Å; less sure, for a rearranged joined cell)"], "bonding": "shortest distance across 1.71 Å (Si–O, the film's atom first); contacts within 1.17 times their covalent radii and 0.7 Å of both atoms' shortest: Si–O 2.3 per nm² at 1.71 Å, Y–O 5.8 per nm² at 2.15–2.46 Å, Si–Fe 2.3 per nm² at 2.50–2.67 Å, Y–Fe 2.3 per nm² at 2.90–3.02 Å, Si–La 1.2 per nm² at 3.70 Å", "magnetism": ["bulk LaFeO₃ is antiferromagnetic, with 4.0 µB on Fe, which came lowest from 4 collinear starts in VASP's r²SCAN before it was relaxed, by 93 meV for each magnetic atom; longer and non-collinear orders weren't tried, and the real crystal's may differ", "in our DFT code's spheres, which differ from VASP's, its magnetic atoms nearest the interface have 3.1 to 3.6 µB on Fe, against 3.6 µB on Fe at the bare face; inside the slab they have 3.7 to 3.8 µB on Fe", "LaFeO₃'s cells are counted as magnetic ones, and its slab's moments needn't cancel", "LaFeO₃'s edges leave out spin–orbit coupling", "with spins started as in the bulk, the joined cell has 0.4 µB, and its parts 0.0"], "moments_of_the_structures_atoms_bohr_magnetons": [-0.19, 0.19, -0.0, 0.01, 3.55, -3.55, -0.08, 0.0, -0.06, 0.06, 0.11, 0.06, -0.0, -0.02, -3.69, 3.69, -0.01, -0.0, -0.03, -0.02, 0.0, -0.03, -0.0, 0.0, 3.78, -3.73, 0.0, -0.0, -0.0, 0.01, 0.01, -0.0, -0.0, -0.0, -3.79, 3.79, -0.0, -0.0, 0.01, -0.0, -0.01, 0.0, -0.0, 0.0, 3.77, -3.76, 0.0, -0.0, 0.0, -0.01, 0.01, 0.0, -0.0, 0.0, -3.72, 3.73, 0.02, -0.0, 0.0, -0.05, 0.02, -0.05, 0.0, 0.02, 3.13, -3.21, -0.01, 0.0, 0.1, -0.03, -0.19, 0.19, -0.0, 0.01, 3.55, -3.55, -0.08, 0.0, -0.06, 0.06, 0.11, 0.06, -0.0, -0.02, -3.69, 3.69, -0.01, -0.0, -0.03, -0.02, 0.0, -0.03, -0.0, 0.0, 3.78, -3.73, 0.0, -0.0, -0.0, 0.01, 0.01, -0.0, -0.0, -0.0, -3.79, 3.79, -0.0, -0.0, 0.01, -0.01, -0.0, 0.01, 0.0, 0.0, 3.78, -3.77, 0.0, 0.0, -0.01, 0.0, -0.0, -0.01, -0.0, -0.01, -3.74, 3.73, -0.02, -0.0, 0.07, -0.06, 0.08, -0.02, 0.01, 0.01, 3.58, -3.31, 0.02, -0.0, 0.01, -0.05, 0.0, 0.0, 0.0, 0.0, 0.0, 0.0, 0.0, -0.0, 0.0, -0.0, -0.0, 0.0, 0.0, -0.0, 0.0, 0.0, 0.0, 0.0, 0.0, -0.0, 0.0, -0.0, 0.0, 0.0, 0.0, -0.0, 0.0, 0.0, -0.01, -0.0, 0.0, 0.0, 0.0, -0.0, -0.0, -0.0, -0.0, -0.0, -0.0, -0.0, 0.01, 0.0, -0.01, 0.03, 0.01, 0.0, -0.0, -0.0, 0.0, 0.0, -0.0, 0.0, 0.0, 0.0, 0.0, -0.01, -0.0, 0.0, -0.0, 0.0], "structure": {"cell_A": [[5.533, 0.0, 0.0], [0.0, 15.639, 0.0], [0.0, 0.0, 44.8]], "symbols": "O O La O Fe Fe O La O O O O La O Fe Fe O La O O O O La O Fe Fe O La O O O O La O Fe Fe O La O O O O La O Fe Fe O La O O O O La O Fe Fe O La O O O O La O Fe Fe O La O O O O La O Fe Fe O La O O O O La O Fe Fe O La O O O O La O Fe Fe O La O O O O La O Fe Fe O La O O O O La O Fe Fe O La O O O O La O Fe Fe O La O O O O La O Fe Fe O La O O Si Y Si Si Y Si Si Y Si Si Y Si Si Y Si Si Y Si Si Y Si Si Y Si Si Y Si Si Y Si Si Y Si Si Y Si Si Y Si Si Y Si Si Y Si Si Y Si Si Y Si Si Y Si Si Y Si Si Y Si", "substrate_atoms": 140, "positions_from_the_learned_potential_A": [[2.05, 3.88, 6.53], [3.83, 0.02, 6.59], [2.92, 5.77, 7.56], [0.18, 1.99, 7.53], [5.36, 0.06, 7.6], [0.41, 3.87, 7.48], [5.29, 5.62, 7.48], [2.82, 1.89, 7.64], [1.28, 4.09, 9.12], [1.49, 7.56, 8.48], [4.06, 3.63, 8.99], [4.36, 0.18, 9.24], [0.02, 5.83, 10.18], [2.35, 1.88, 10.25], [2.78, 0.0, 10.37], [2.73, 3.85, 10.35], [3.07, 5.88, 10.31], [5.48, 2.04, 10.39], [1.25, 4.21, 11.64], [1.2, 7.5, 11.5], [3.97, 3.6, 11.87], [3.97, 0.31, 11.87], [2.73, 5.86, 12.91], [0.41, 1.95, 13.0], [0.0, 0.0, 13.08], [0.0, 3.91, 13.08], [5.12, 5.86, 13.15], [2.8, 1.95, 13.24], [1.56, 4.22, 14.28], [1.56, 7.51, 14.28], [4.33, 3.6, 14.64], [4.33, 0.31, 14.64], [0.04, 5.86, 15.68], [2.35, 1.95, 15.77], [2.77, 0.0, 15.85], [2.77, 3.91, 15.85], [3.18, 5.86, 15.93], [5.5, 1.95, 16.01], [1.21, 4.22, 17.05], [1.21, 7.51, 17.05], [3.97, 3.6, 17.42], [3.97, 0.31, 17.42], [2.73, 5.86, 18.45], [0.41, 1.95, 18.54], [0.0, 0.0, 18.62], [0.0, 3.91, 18.62], [5.12, 5.86, 18.7], [2.8, 1.95, 18.79], [1.56, 4.22, 19.82], [1.56, 7.51, 19.82], [4.32, 3.6, 20.12], [4.33, 0.25, 20.2], [0.07, 5.92, 21.24], [2.45, 1.96, 21.32], [2.79, 0.0, 21.39], [2.81, 3.92, 21.32], [3.16, 5.83, 21.42], [5.53, 1.94, 21.39], [1.41, 4.08, 22.74], [1.26, 7.63, 22.49], [4.18, 3.5, 22.77], [4.18, 0.51, 22.96], [2.74, 5.98, 23.89], [0.59, 2.78, 25.05], [5.52, 15.44, 24.16], [5.41, 4.11, 24.04], [5.27, 5.93, 23.92], [2.72, 2.04, 24.09], [1.68, 7.64, 25.12], [3.64, 4.04, 25.29], [2.05, 11.7, 6.53], [3.83, 7.84, 6.59], [2.92, 13.59, 7.56], [0.18, 9.81, 7.53], [5.36, 7.88, 7.6], [0.41, 11.68, 7.48], [5.29, 13.44, 7.48], [2.82, 9.71, 7.64], [1.28, 11.91, 9.12], [1.49, 15.38, 8.48], [4.06, 11.45, 8.99], [4.36, 8.0, 9.24], [0.02, 13.65, 10.18], [2.35, 9.7, 10.25], [2.78, 7.82, 10.37], [2.73, 11.67, 10.35], [3.07, 13.7, 10.31], [5.48, 9.86, 10.39], [1.25, 12.03, 11.64], [1.2, 15.32, 11.5], [3.97, 11.42, 11.87], [3.97, 8.13, 11.87], [2.73, 13.68, 12.91], [0.41, 9.77, 13.0], [0.0, 7.82, 13.08], [0.0, 11.73, 13.08], [5.12, 13.68, 13.15], [2.8, 9.77, 13.24], [1.56, 12.04, 14.28], [1.56, 15.33, 14.28], [4.33, 11.42, 14.64], [4.33, 8.13, 14.64], [0.04, 13.68, 15.68], [2.35, 9.77, 15.77], [2.77, 7.82, 15.85], [2.77, 11.73, 15.85], [3.18, 13.68, 15.93], [5.5, 9.77, 16.01], [1.21, 12.04, 17.05], [1.21, 15.33, 17.05], [3.97, 11.42, 17.42], [3.97, 8.13, 17.42], [2.73, 13.68, 18.45], [0.41, 9.77, 18.54], [0.0, 7.82, 18.62], [0.0, 11.73, 18.62], [5.12, 13.68, 18.7], [2.8, 9.77, 18.79], [1.56, 12.04, 19.82], [1.56, 15.33, 19.82], [4.34, 11.5, 20.16], [4.34, 8.07, 20.17], [0.04, 13.64, 21.23], [2.46, 9.79, 21.3], [2.78, 7.8, 21.31], [2.8, 11.75, 21.34], [3.09, 13.73, 21.52], [5.5, 9.74, 21.5], [1.32, 11.93, 22.68], [1.38, 15.61, 22.79], [4.07, 11.45, 22.81], [4.02, 8.0, 22.9], [2.76, 13.5, 24.04], [0.25, 9.77, 23.94], [5.49, 7.86, 24.3], [5.5, 11.71, 24.11], [5.12, 13.68, 23.7], [2.65, 9.69, 23.97], [2.69, 15.57, 25.53], [2.8, 11.55, 25.26], [0.18, 14.26, 38.27], [2.88, 15.37, 37.56], [0.1, 0.87, 37.4], [2.96, 13.15, 35.48], [0.17, 14.29, 35.07], [2.94, 15.38, 34.65], [1.52, 0.4, 32.9], [2.9, 13.24, 32.47], [0.13, 14.34, 32.04], [4.22, 15.02, 30.31], [1.49, 0.48, 29.84], [2.82, 13.33, 29.44], [1.33, 13.79, 27.65], [2.87, 11.19, 27.34], [1.28, 0.22, 26.48], [1.56, 2.53, 38.27], [4.26, 3.64, 37.56], [1.49, 4.78, 37.4], [4.35, 1.42, 35.48], [1.55, 2.56, 35.07], [4.32, 3.65, 34.65], [2.9, 4.31, 32.9], [4.28, 1.51, 32.47], [1.51, 2.61, 32.04], [0.14, 3.29, 30.28], [2.95, 4.36, 29.89], [4.28, 1.6, 29.44], [2.87, 2.18, 27.67], [4.17, 15.02, 27.33], [2.87, 4.51, 26.73], [2.94, 6.44, 38.27], [0.11, 7.55, 37.56], [2.87, 8.69, 37.4], [0.2, 5.33, 35.48], [2.94, 6.47, 35.07], [0.17, 7.56, 34.65], [4.28, 8.22, 32.9], [0.13, 5.42, 32.47], [2.89, 6.52, 32.04], [1.47, 7.22, 30.31], [4.25, 8.3, 29.85], [0.2, 5.49, 29.38], [4.32, 6.18, 27.62], [0.16, 3.14, 27.21], [4.31, 8.38, 26.58], [4.33, 10.35, 38.27], [1.5, 11.46, 37.56], [4.25, 12.6, 37.4], [1.58, 9.24, 35.48], [4.32, 10.38, 35.07], [1.56, 11.47, 34.65], [0.13, 12.13, 32.9], [1.52, 9.33, 32.47], [4.28, 10.43, 32.04], [2.82, 11.11, 30.33], [0.05, 12.2, 29.89], [1.46, 9.44, 29.41], [0.12, 10.07, 27.56], [1.58, 7.28, 27.27], [5.47, 12.25, 26.54]], "relaxed_positions_A": [[2.05, 3.88, 6.53], [3.83, 0.02, 6.59], [2.92, 5.77, 7.56], [0.18, 1.99, 7.53], [5.36, 0.06, 7.6], [0.41, 3.87, 7.48], [5.29, 5.62, 7.48], [2.82, 1.89, 7.64], [1.28, 4.09, 9.12], [1.49, 7.56, 8.48], [4.06, 3.63, 8.99], [4.36, 0.18, 9.24], [0.02, 5.83, 10.18], [2.35, 1.88, 10.25], [2.78, 0.0, 10.37], [2.73, 3.85, 10.35], [3.07, 5.88, 10.31], [5.48, 2.04, 10.39], [1.25, 4.21, 11.64], [1.2, 7.5, 11.5], [3.97, 3.6, 11.87], [3.97, 0.31, 11.87], [2.73, 5.86, 12.91], [0.41, 1.95, 13.0], [0.0, 0.0, 13.08], [0.0, 3.91, 13.08], [5.12, 5.86, 13.15], [2.8, 1.95, 13.24], [1.56, 4.22, 14.28], [1.56, 7.51, 14.28], [4.33, 3.6, 14.64], [4.33, 0.31, 14.64], [0.04, 5.86, 15.68], [2.35, 1.95, 15.77], [2.77, 0.0, 15.85], [2.77, 3.91, 15.85], [3.18, 5.86, 15.93], [5.5, 1.95, 16.01], [1.21, 4.22, 17.05], [1.21, 7.51, 17.05], [3.97, 3.6, 17.42], [3.97, 0.31, 17.42], [2.73, 5.86, 18.45], [0.41, 1.95, 18.54], [0.0, 0.0, 18.62], [0.0, 3.91, 18.62], [5.12, 5.86, 18.7], [2.8, 1.95, 18.79], [1.56, 4.22, 19.82], [1.56, 7.51, 19.82], [4.31, 3.55, 20.11], [4.31, 0.3, 20.15], [0.07, 5.92, 21.27], [2.36, 1.93, 21.33], [2.78, -0.04, 21.42], [2.82, 3.9, 21.34], [3.19, 5.85, 21.42], [5.5, 1.88, 21.45], [1.5, 4.06, 22.85], [1.22, 7.62, 22.51], [4.17, 3.46, 22.75], [4.14, 0.39, 22.87], [2.84, 5.92, 23.89], [0.3, 2.04, 24.63], [5.51, 15.71, 24.37], [5.51, 4.04, 24.06], [5.24, 5.9, 23.94], [2.77, 1.95, 23.99], [1.82, 7.58, 25.13], [3.8, 3.84, 25.35], [2.05, 11.7, 6.53], [3.83, 7.84, 6.59], [2.92, 13.59, 7.56], [0.18, 9.81, 7.53], [5.36, 7.88, 7.6], [0.41, 11.68, 7.48], [5.29, 13.44, 7.48], [2.82, 9.71, 7.64], [1.28, 11.91, 9.12], [1.49, 15.38, 8.48], [4.06, 11.45, 8.99], [4.36, 8.0, 9.24], [0.02, 13.65, 10.18], [2.35, 9.7, 10.25], [2.78, 7.82, 10.37], [2.73, 11.67, 10.35], [3.07, 13.7, 10.31], [5.48, 9.86, 10.39], [1.25, 12.03, 11.64], [1.2, 15.32, 11.5], [3.97, 11.42, 11.87], [3.97, 8.13, 11.87], [2.73, 13.68, 12.91], [0.41, 9.77, 13.0], [0.0, 7.82, 13.08], [0.0, 11.73, 13.08], [5.12, 13.68, 13.15], [2.8, 9.77, 13.24], [1.56, 12.04, 14.28], [1.56, 15.33, 14.28], [4.33, 11.42, 14.64], [4.33, 8.13, 14.64], [0.04, 13.68, 15.68], [2.35, 9.77, 15.77], [2.77, 7.82, 15.85], [2.77, 11.73, 15.85], [3.18, 13.68, 15.93], [5.5, 9.77, 16.01], [1.21, 12.04, 17.05], [1.21, 15.33, 17.05], [3.97, 11.42, 17.42], [3.97, 8.13, 17.42], [2.73, 13.68, 18.45], [0.41, 9.77, 18.54], [0.0, 7.82, 18.62], [0.0, 11.73, 18.62], [5.12, 13.68, 18.7], [2.8, 9.77, 18.79], [1.56, 12.04, 19.82], [1.56, 15.33, 19.82], [4.31, 11.43, 20.14], [4.35, 8.14, 20.2], [0.04, 13.65, 21.29], [2.39, 9.81, 21.38], [2.77, 7.84, 21.35], [2.78, 11.78, 21.39], [3.18, 13.72, 21.46], [5.47, 9.83, 21.61], [1.27, 12.08, 22.74], [1.35, 15.38, 22.81], [4.09, 11.59, 22.8], [3.97, 8.06, 22.98], [2.67, 13.53, 24.07], [0.24, 9.8, 24.08], [5.57, 7.81, 24.28], [5.31, 11.71, 24.45], [5.06, 13.84, 24.7], [2.63, 9.72, 24.06], [3.12, 15.57, 25.56], [3.4, 11.5, 25.3], [0.38, 13.89, 38.27], [3.08, 15.01, 37.57], [0.31, 0.5, 37.41], [3.17, 12.78, 35.49], [0.37, 13.93, 35.08], [3.15, 15.01, 34.65], [1.72, 0.03, 32.91], [3.1, 12.87, 32.48], [0.33, 13.98, 32.04], [4.61, 14.83, 30.22], [1.83, 0.22, 29.83], [3.27, 13.08, 29.5], [1.88, 13.6, 27.71], [3.36, 10.94, 27.37], [1.83, 0.15, 26.66], [1.76, 2.16, 38.27], [4.47, 3.28, 37.57], [1.69, 4.41, 37.41], [4.55, 1.05, 35.49], [1.76, 2.2, 35.08], [4.53, 3.28, 34.65], [3.11, 3.94, 32.91], [4.49, 1.14, 32.48], [1.72, 2.25, 32.04], [0.31, 2.94, 30.23], [3.09, 4.05, 29.88], [4.58, 1.3, 29.11], [2.86, 2.09, 27.69], [4.67, 14.55, 27.02], [2.87, 4.32, 26.71], [3.15, 6.07, 38.27], [0.32, 7.19, 37.57], [3.07, 8.32, 37.41], [0.4, 4.96, 35.49], [3.14, 6.11, 35.08], [0.38, 7.19, 34.65], [4.49, 7.85, 32.91], [0.34, 5.05, 32.48], [3.1, 6.16, 32.04], [1.71, 6.81, 30.28], [4.5, 7.92, 29.9], [0.35, 5.15, 29.31], [4.48, 5.92, 27.57], [0.08, 2.94, 26.75], [4.51, 8.18, 26.69], [4.53, 9.98, 38.27], [1.7, 11.1, 37.57], [4.46, 12.23, 37.41], [1.78, 8.87, 35.49], [4.52, 10.02, 35.08], [1.76, 11.1, 34.65], [0.34, 11.76, 32.91], [1.72, 8.96, 32.48], [4.48, 10.07, 32.04], [3.18, 10.83, 30.29], [0.44, 11.92, 29.9], [1.79, 9.08, 29.53], [0.54, 9.69, 27.66], [1.73, 7.04, 27.23], [6.12, 11.87, 26.81]], "largest_force_eV_per_A": 0.055}, "notes_on_the_results": {"warnings": ["LaFeO₃'s bare levels, and so the dipole, are those of its partly filled plane, and may be far from a real surface's. So may the line-up, where the crystals hardly bond.", "The joined cell has rearranged, moving an atom of O in LaFeO₃ by 1.6 Å, and another search could end elsewhere.", "The crystals have begun to react or mix, and the values include that. These atoms have lost at least half of their shortest bonds to their own crystal, and are bonded to the other: 1 O of LaFeO₃ (from Fe to Si)."]}, "run_times": ["structure search with the learned potential PET-MAD and D3 (200 atoms): 459 s on 16 vCPUs (Intel Xeon).", "r²SCAN+rVV10 potentials and edges of a bulk crystal in our DFT code (20 atoms): 11 s on 16 vCPUs (AMD EPYC).", "HSE06 band edges of a bulk crystal in our DFT code (20 atoms): 29 s on 16 vCPUs (AMD EPYC).", "r²SCAN+rVV10 relaxation of a slab in our DFT code, 5 runs (200 atoms): 1,274 to 3,906 s each on 60 vCPUs (AMD EPYC, Intel Xeon).", "r²SCAN+rVV10 single point of a slab in our DFT code, 2 runs (200 atoms): 514 to 598 s each on 60 vCPUs (AMD EPYC, Intel Xeon).", "r²SCAN+rVV10 relaxation of a slab in our DFT code, 3 runs (60 to 140 atoms): 109 to 1,350 s each on 16 vCPUs (Intel Xeon).", "r²SCAN+rVV10 single point of a slab in our DFT code, 3 runs (60 to 140 atoms): 74 to 406 s each on 16 vCPUs (Intel Xeon)."]}